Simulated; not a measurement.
{"material": "R3m Sb₂TeSe₂(0001) on Pca2₁ HfO₂(100)", "family": "junctions of semiconductors and insulators", "design": {"substrate": "HfO2 Pca2_1", "film": "Sb2TeSe2", "fit": 1}, "method": "One abrupt interface between two stoichiometric slabs in vacuum, at 0 K, with the film strained to the substrate. Indices are on the axes of each space group's standard setting. Each crystal was relaxed beforehand in r²SCAN+rVV10 in VASP. The learned potential PET-MAD ranked its faces and endings, and with D3 chose the arrangement, and but for magnetic metals and some other magnets set the film's thinning and inner displacements and each slab's far face, which DFT holds as they are. r²SCAN+rVV10 in our DFT code (PAW, 480 eV, dipole correction) relaxed up to 6 Å on each side of the interface, and the same atoms of each slab alone, for up to three pairs of endings. The values are those of the pair with the highest work of separation less the cost of its two cuts, which is the potential's less what the bare slabs gain in DFT. Band edges are those of the unstrained bulk crystals in HSE06, plus any spin–orbit shift, lined up by the atoms' potentials in each slab's middle, and followed to the interface along any field there. The spin–orbit shifts of Sb₂TeSe₂ are HSE06's own, on that build. They're how far the whole zone's edges move, against the mean potential, when the coupling is turned on. The spin–orbit shifts of HfO₂ are from r²SCAN in VASP.", "check_against_measurements": {"summary": "The valence offsets were compared with published measurements on 103 pairs, whatever face was measured, and the conduction offsets on 40, many of them derived from measured gaps. They were 0.91 and 0.93 eV off (root mean square). Half of the valence offsets were within 0.38 eV, but 19 missed by over 1 eV, and the worst by 3.9 eV. Sorted afterwards, those with a face that is said to be made neutral by a partly filled plane, or with a warning of a field, did no better than predicting no change, and those with a gap of over 6 eV were about 1.2 eV off. The work and the dipole are unchecked. About a fifth of the library was added after this comparison: most of its magnets, ordered alloys and semimetals, every crystal of over 24 atoms, and those with Pr, Nd or a noble gas.", "properties": {"valence offset": {"bar": "missed, with a mean error in a change of 0.92 eV, against a bar of 0.35 and 1.76 for predicting no change", "least_change_taken_as_resolved": "0.95 eV"}, "conduction offset": {"bar": "missed, with a mean error in a change of 0.70 eV, against a bar of 0.35 and 1.42 for predicting no change", "least_change_taken_as_resolved": "0.95 eV"}}}, "known_limit": "Our DFT code often warns that a k-mesh, which is shifted off Γ, lacks the crystal's symmetry. For 107 bulk crystals with that warning, the HSE06 gaps were within 0.1 eV of VASP's. Its effect on the slabs is untested.", "warnings": ["Nothing tests how far the two crystals would react in time, or whether this interface could be grown. Other faces, endings or oxygen contents can give very different values."], "caution": "Some of these results are doubtful; see the notes after them.", "substrate": {"formula": "HfO2", "space_group": "Pca2_1", "lattice_lengths_A": [5.223, 5.015, 5.037], "face": "(100)", "cells_in_the_ending": 1, "outer_planes_before_relaxing": "O, O at 0.5 Å, Hf at 1.1 Å, Hf at 1.4 Å (the cut goes through a plane of O₂, and leaves it partly filled, with O)", "on_the_relaxed_bare_face": "each element's outermost atom lies at a depth of 0.0 Å for O and 0.9 Å for Hf", "hse06_gap_eV": 6.04, "r2scan_rvv10_gap_without_spin_orbit_coupling_eV": 4.95, "spin_orbit_coupling_included": true, "bare_ionisation_energy_eV": 8.8, "bare_electron_affinity_eV": 2.76}, "film": {"formula": "Sb2TeSe2", "space_group": "R3m", "lattice_lengths_A": [4.113, 4.113, 29.757], "face": "(0001)", "cells_in_the_ending": 1, "outer_planes_before_relaxing": "Te, Sb at 1.8 Å", "on_the_relaxed_bare_face": "each element's outermost atom lies at a depth of 0.0 Å for Te, 1.7 Å for Sb and 3.5 Å for Se", "note": "The lattice lengths are the unstrained crystal's, and the bare levels the strained film's.", "hse06_gap_eV": 0.33, "r2scan_rvv10_gap_without_spin_orbit_coupling_eV": 0.57, "spin_orbit_coupling_included": true, "bare_ionisation_energy_eV": 4.95, "bare_electron_affinity_eV": 4.62}, "fit": "5 cells of Sb₂TeSe₂(0001) on 3 of HfO₂(100), with [10-10] along [011], in 75.8 Å² and 201 atoms; the film is strained by +3.7% and −0.2% in the plane and −1.6% along its normal", "values": {"valence_offset_eV": 3.37, "conduction_offset_eV": -2.34, "work_of_separation_J_per_m2": 0.35, "shortest_distance_across_A": 3.2, "interface_dipole_eV": -0.48, "alignment": "straddling (type I), with the lower conduction edge in Sb₂TeSe₂ and the higher valence edge in Sb₂TeSe₂"}, "standard_errors": {"valence_offset_eV": 0.09, "conduction_offset_eV": 0.09, "interface_dipole_eV": 0.09}, "definitions": {"valence_offset_eV": "The film's valence edge less the substrate's.", "conduction_offset_eV": "The film's conduction edge less the substrate's.", "work_of_separation_J_per_m2": "The energy to part the interface into two relaxed slabs, with the film still strained.", "shortest_distance_across_A": "The shortest distance between an atom of the substrate and one of the film.", "interface_dipole_eV": "How far joining raises the film's levels against the substrate's, from where a common vacuum level puts them.", "standard_errors": "Rough allowances for tied endings, a field in a slab, charge in r²SCAN's bands or a semimetal's gap on the k-mesh. They aren't statistical, and leave out the method's own error."}, "search": ["the learned potential PET-MAD, with D3's dispersion, relaxed 32 placings, and has a work of separation of 0.36 J/m² for this one", "HfO₂ ends, before relaxing and in one cell of its face, in O, O at 0.5 Å, Hf at 1.1 Å, Hf at 1.4 Å (the cut goes through a plane of O₂, and leaves it partly filled, with O)", "Sb₂TeSe₂ ends, before relaxing and in one cell of its face, in Te, Sb at 1.8 Å"], "other_endings": [], "bonding": "shortest distance across 3.20 Å (Te–O, the film's atom first); contacts within 1.17 times their covalent radii and 0.7 Å of both atoms' shortest: Te–Hf 1.3 per nm² at 3.47 Å", "structure": {"cell_A": [[5.015, 5.037, 0.0], [-10.029, 5.037, 0.0], [0.0, 0.0, 60.48]], "symbols": "O O Hf Hf O O O O Hf Hf O O O O Hf Hf O O O O Hf Hf O O O O Hf Hf O O O O Hf Hf O O O O Hf Hf O O O O Hf Hf O O O O Hf Hf O O O O Hf Hf O O O O Hf Hf O O O O Hf Hf O O O O Hf Hf O O O O Hf Hf O O O O Hf Hf O O O O Hf Hf O O O O Hf Hf O O O O Hf Hf O O O O Hf Hf O O O O Hf Hf O O O O Hf Hf O O Se Sb Se Sb Te Se Sb Se Sb Te Se Sb Se Sb Te Se Sb Se Sb Te Se Sb Se Sb Te Se Sb Se Sb Te Se Sb Se Sb Te Se Sb Se Sb Te Se Sb Se Sb Te Se Sb Se Sb Te Se Sb Se Sb Te Se Sb Se Sb Te Se Sb Se Sb Te Se Sb Se Sb Te Se Sb Se Sb Te", "substrate_atoms": 126, "positions_from_the_learned_potential_A": [[-5.0, 3.82, 6.84], [-2.55, 6.16, 7.03], [-3.81, 7.57, 7.78], [-1.22, 4.99, 7.96], [-2.29, 8.47, 8.64], [-4.93, 6.32, 8.89], [-4.91, 8.83, 9.43], [-2.28, 5.88, 9.77], [-1.2, 7.55, 10.37], [-3.84, 5.01, 10.69], [-2.84, 8.31, 11.26], [-0.18, 6.3, 11.68], [-5.21, 3.77, 11.99], [-2.87, 5.73, 12.48], [-3.85, 7.56, 13.0], [-1.17, 5.04, 13.34], [-2.15, 8.25, 13.86], [-4.81, 6.3, 14.39], [-4.81, 8.82, 14.55], [-2.15, 5.73, 15.09], [-1.17, 7.56, 15.61], [-3.85, 5.04, 15.95], [-2.87, 8.25, 16.47], [-0.2, 6.3, 17.0], [-5.22, 3.78, 17.16], [-2.87, 5.73, 17.7], [-3.85, 7.56, 18.22], [-1.17, 5.04, 18.56], [-2.15, 8.25, 19.08], [-4.82, 6.29, 19.58], [-4.84, 8.82, 19.89], [-2.18, 5.78, 20.3], [-1.19, 7.53, 20.85], [-3.83, 5.05, 21.19], [-2.76, 8.4, 21.79], [-0.09, 6.34, 22.14], [-5.11, 3.84, 22.67], [-2.71, 5.96, 22.92], [-3.77, 7.54, 23.57], [-1.2, 5.06, 23.78], [-2.45, 8.7, 24.54], [-5.01, 6.38, 24.73], [-5.0, 8.85, 6.84], [-7.57, 6.16, 7.03], [1.2, 2.53, 7.78], [-6.24, 4.99, 7.96], [2.72, 3.43, 8.64], [0.08, 1.29, 8.89], [0.11, 3.79, 9.43], [-7.29, 5.88, 9.77], [-6.21, 7.55, 10.37], [-8.85, 5.01, 10.69], [2.18, 3.27, 11.26], [-5.2, 6.3, 11.68], [-5.21, 8.81, 11.99], [-7.88, 5.73, 12.48], [1.17, 2.52, 13.0], [-6.18, 5.04, 13.34], [2.87, 3.21, 13.86], [0.2, 1.26, 14.39], [0.2, 3.78, 14.55], [-7.16, 5.73, 15.09], [-6.18, 7.56, 15.61], [-8.86, 5.04, 15.95], [2.15, 3.21, 16.47], [-5.22, 6.3, 17.0], [-5.22, 8.82, 17.16], [-7.88, 5.73, 17.7], [1.17, 2.52, 18.22], [-6.18, 5.04, 18.56], [2.87, 3.21, 19.08], [0.19, 1.26, 19.58], [0.18, 3.78, 19.88], [-7.2, 5.78, 20.3], [-6.21, 7.52, 20.85], [-8.85, 5.05, 21.19], [2.26, 3.37, 21.78], [-5.11, 6.35, 22.14], [-5.1, 8.88, 22.69], [-7.73, 5.96, 22.91], [1.24, 2.51, 23.56], [-6.21, 5.09, 23.79], [2.55, 3.66, 24.53], [0.01, 1.38, 24.73], [0.01, 3.82, 6.84], [2.46, 6.16, 7.03], [-3.81, 2.53, 7.78], [3.79, 4.99, 7.96], [-2.29, 3.43, 8.64], [0.08, 6.32, 8.89], [-4.91, 3.79, 9.43], [2.74, 5.88, 9.77], [-1.2, 2.52, 10.37], [1.18, 5.01, 10.69], [-2.84, 3.27, 11.26], [-0.18, 1.26, 11.68], [-0.19, 3.77, 11.99], [2.15, 5.73, 12.48], [-3.85, 2.52, 13.0], [3.85, 5.04, 13.34], [-2.15, 3.21, 13.86], [0.2, 6.3, 14.39], [-4.81, 3.78, 14.55], [2.87, 5.73, 15.09], [-1.17, 2.52, 15.61], [1.17, 5.04, 15.95], [-2.87, 3.21, 16.47], [-0.2, 1.26, 17.0], [-0.2, 3.78, 17.16], [2.15, 5.73, 17.7], [-3.85, 2.52, 18.22], [3.85, 5.04, 18.56], [-2.15, 3.21, 19.08], [0.19, 6.29, 19.58], [-4.83, 3.78, 19.88], [2.83, 5.79, 20.3], [-1.19, 2.5, 20.86], [1.19, 5.05, 21.18], [-2.76, 3.36, 21.79], [-0.11, 1.29, 22.14], [-0.09, 3.83, 22.64], [2.3, 5.95, 22.93], [-3.8, 2.49, 23.57], [3.83, 5.1, 23.81], [-2.47, 3.66, 24.54], [-0.03, 6.36, 24.72], [0.42, 1.44, 53.64], [-3.91, 9.17, 52.18], [-7.24, 5.85, 50.37], [0.48, 1.51, 48.56], [2.17, 3.21, 46.82], [-7.23, 5.85, 43.87], [0.47, 1.48, 42.39], [2.15, 3.18, 40.62], [-7.21, 5.88, 38.8], [0.5, 1.53, 37.06], [2.13, 3.16, 34.11], [-7.22, 5.85, 32.63], [0.49, 1.52, 30.86], [-4.81, 5.29, 29.02], [-7.15, 5.96, 27.31], [-6.6, 3.46, 53.64], [-0.9, 6.15, 52.18], [-4.23, 2.82, 50.37], [-6.54, 3.53, 48.56], [-4.85, 5.23, 46.82], [-4.22, 2.83, 43.87], [-6.56, 3.5, 42.39], [-4.87, 5.2, 40.62], [-4.2, 2.86, 38.8], [-6.52, 3.55, 37.06], [-4.89, 5.18, 34.11], [-4.22, 2.83, 32.63], [-6.53, 3.55, 30.86], [-1.81, 2.28, 29.02], [-4.16, 2.98, 27.34], [-5.59, 7.49, 53.64], [-4.92, 5.14, 52.18], [-3.22, 6.85, 50.37], [-5.54, 7.56, 48.56], [-3.85, 9.26, 46.82], [-3.22, 6.86, 43.87], [-5.55, 7.53, 42.39], [-3.87, 9.23, 40.62], [-3.2, 6.89, 38.8], [-5.52, 7.58, 37.06], [-3.88, 9.21, 34.11], [-3.21, 6.86, 32.63], [-5.54, 7.6, 30.87], [-0.8, 6.29, 29.02], [-3.1, 6.94, 27.33], [1.43, 5.47, 53.64], [2.1, 3.13, 52.18], [3.8, 4.84, 50.37], [1.48, 5.54, 48.56], [-1.84, 2.2, 46.82], [3.8, 4.84, 43.87], [1.47, 5.51, 42.39], [-1.86, 2.18, 40.62], [3.82, 4.87, 38.8], [1.5, 5.56, 37.06], [-1.88, 2.15, 34.11], [3.81, 4.84, 32.63], [1.53, 5.55, 30.86], [-3.78, 9.3, 29.02], [3.89, 4.95, 27.34], [-2.58, 4.46, 53.64], [-1.91, 2.12, 52.18], [-0.21, 3.83, 50.37], [-2.53, 4.54, 48.56], [-0.84, 6.23, 46.82], [-0.21, 3.83, 43.87], [-2.54, 4.51, 42.39], [-0.86, 6.21, 40.62], [-0.19, 3.86, 38.8], [-2.51, 4.55, 37.06], [-0.88, 6.18, 34.11], [-0.2, 3.84, 32.63], [-2.51, 4.54, 30.86], [2.2, 3.26, 29.01], [-0.13, 3.96, 27.3]], "relaxed_positions_A": [[-5.0, 3.82, 6.84], [-2.55, 6.16, 7.03], [-3.81, 7.57, 7.78], [-1.22, 4.99, 7.96], [-2.29, 8.47, 8.64], [-4.93, 6.32, 8.89], [-4.91, 8.83, 9.43], [-2.28, 5.88, 9.77], [-1.2, 7.55, 10.37], [-3.84, 5.01, 10.69], [-2.84, 8.31, 11.26], [-0.18, 6.3, 11.68], [-5.21, 3.77, 11.99], [-2.87, 5.73, 12.48], [-3.85, 7.56, 13.0], [-1.17, 5.04, 13.34], [-2.15, 8.25, 13.86], [-4.81, 6.3, 14.39], [-4.81, 8.82, 14.55], [-2.15, 5.73, 15.09], [-1.17, 7.56, 15.61], [-3.85, 5.04, 15.95], [-2.87, 8.25, 16.47], [-0.2, 6.3, 17.0], [-5.22, 3.78, 17.16], [-2.87, 5.73, 17.7], [-3.85, 7.56, 18.22], [-1.17, 5.04, 18.56], [-2.15, 8.25, 19.08], [-4.82, 6.29, 19.57], [-4.84, 8.82, 19.87], [-2.17, 5.78, 20.3], [-1.18, 7.53, 20.86], [-3.82, 5.04, 21.19], [-2.78, 8.37, 21.76], [-0.11, 6.32, 22.12], [-5.12, 3.82, 22.66], [-2.71, 5.94, 22.91], [-3.77, 7.52, 23.57], [-1.21, 5.05, 23.79], [-2.44, 8.68, 24.49], [-5.01, 6.38, 24.7], [-5.0, 8.85, 6.84], [-7.57, 6.16, 7.03], [1.2, 2.53, 7.78], [-6.24, 4.99, 7.96], [2.72, 3.43, 8.64], [0.08, 1.29, 8.89], [0.11, 3.79, 9.43], [-7.29, 5.88, 9.77], [-6.21, 7.55, 10.37], [-8.85, 5.01, 10.69], [2.18, 3.27, 11.26], [-5.2, 6.3, 11.68], [-5.21, 8.81, 11.99], [-7.88, 5.73, 12.48], [1.17, 2.52, 13.0], [-6.18, 5.04, 13.34], [2.87, 3.21, 13.86], [0.2, 1.26, 14.39], [0.2, 3.78, 14.55], [-7.16, 5.73, 15.09], [-6.18, 7.56, 15.61], [-8.86, 5.04, 15.95], [2.15, 3.21, 16.47], [-5.22, 6.3, 17.0], [-5.22, 8.82, 17.16], [-7.88, 5.73, 17.7], [1.17, 2.52, 18.22], [-6.18, 5.04, 18.56], [2.87, 3.21, 19.08], [0.2, 1.25, 19.57], [0.18, 3.78, 19.87], [-7.18, 5.78, 20.3], [-6.2, 7.53, 20.86], [-8.84, 5.05, 21.19], [2.24, 3.34, 21.75], [-5.12, 6.32, 22.13], [-5.11, 8.87, 22.68], [-7.73, 5.95, 22.9], [1.23, 2.49, 23.56], [-6.21, 5.09, 23.79], [2.56, 3.63, 24.49], [0.01, 1.37, 24.7], [0.01, 3.82, 6.84], [2.46, 6.16, 7.03], [-3.81, 2.53, 7.78], [3.79, 4.99, 7.96], [-2.29, 3.43, 8.64], [0.08, 6.32, 8.89], [-4.91, 3.79, 9.43], [2.74, 5.88, 9.77], [-1.2, 2.52, 10.37], [1.18, 5.01, 10.69], [-2.84, 3.27, 11.26], [-0.18, 1.26, 11.68], [-0.19, 3.77, 11.99], [2.15, 5.73, 12.48], [-3.85, 2.52, 13.0], [3.85, 5.04, 13.34], [-2.15, 3.21, 13.86], [0.2, 6.3, 14.39], [-4.81, 3.78, 14.55], [2.87, 5.73, 15.09], [-1.17, 2.52, 15.61], [1.17, 5.04, 15.95], [-2.87, 3.21, 16.47], [-0.2, 1.26, 17.0], [-0.2, 3.78, 17.16], [2.15, 5.73, 17.7], [-3.85, 2.52, 18.22], [3.85, 5.04, 18.56], [-2.15, 3.21, 19.08], [0.2, 6.29, 19.57], [-4.83, 3.78, 19.87], [2.85, 5.78, 20.3], [-1.18, 2.5, 20.86], [1.2, 5.05, 21.18], [-2.78, 3.33, 21.76], [-0.12, 1.28, 22.12], [-0.11, 3.82, 22.64], [2.3, 5.94, 22.92], [-3.81, 2.47, 23.57], [3.82, 5.08, 23.82], [-2.48, 3.63, 24.5], [-0.02, 6.35, 24.7], [0.39, 1.42, 53.62], [-3.94, 9.15, 52.16], [-7.27, 5.83, 50.36], [0.45, 1.49, 48.55], [2.14, 3.19, 46.81], [-7.26, 5.83, 43.85], [0.44, 1.47, 42.38], [2.12, 3.16, 40.6], [-7.24, 5.86, 38.79], [0.47, 1.51, 37.05], [2.1, 3.14, 34.09], [-7.25, 5.83, 32.62], [0.47, 1.5, 30.8], [-4.83, 5.26, 29.01], [-7.16, 5.93, 27.26], [-6.63, 3.44, 53.62], [-0.93, 6.13, 52.16], [-4.26, 2.8, 50.36], [-6.57, 3.51, 48.55], [-4.88, 5.21, 46.81], [-4.25, 2.81, 43.85], [-6.59, 3.48, 42.38], [-4.9, 5.18, 40.6], [-4.23, 2.84, 38.79], [-6.55, 3.53, 37.05], [-4.92, 5.16, 34.09], [-4.25, 2.81, 32.62], [-6.56, 3.53, 30.82], [-1.82, 2.25, 29.02], [-4.19, 2.96, 27.3], [-5.62, 7.47, 53.62], [-4.95, 5.12, 52.16], [-3.25, 6.83, 50.36], [-5.57, 7.54, 48.55], [-3.88, 9.24, 46.81], [-3.25, 6.84, 43.85], [-5.58, 7.51, 42.38], [-3.9, 9.21, 40.6], [-3.23, 6.87, 38.79], [-5.55, 7.56, 37.05], [-3.91, 9.19, 34.09], [-3.24, 6.84, 32.62], [-5.57, 7.59, 30.82], [-0.82, 6.26, 28.99], [-3.11, 6.91, 27.29], [1.4, 5.45, 53.62], [2.07, 3.11, 52.16], [3.77, 4.82, 50.36], [1.45, 5.52, 48.55], [-1.87, 2.18, 46.81], [3.77, 4.82, 43.85], [1.44, 5.49, 42.38], [-1.89, 2.16, 40.6], [3.79, 4.85, 38.79], [1.47, 5.54, 37.05], [-1.91, 2.13, 34.09], [3.78, 4.82, 32.62], [1.52, 5.53, 30.81], [-3.81, 9.28, 29.03], [3.87, 4.92, 27.29], [-2.62, 4.44, 53.62], [-1.94, 2.1, 52.16], [-0.25, 3.81, 50.36], [-2.56, 4.52, 48.55], [-0.87, 6.21, 46.81], [-0.24, 3.81, 43.85], [-2.57, 4.49, 42.38], [-0.89, 6.19, 40.6], [-0.22, 3.84, 38.79], [-2.54, 4.53, 37.05], [-0.91, 6.16, 34.09], [-0.23, 3.82, 32.62], [-2.53, 4.52, 30.81], [2.19, 3.24, 29.0], [-0.15, 3.94, 27.24]], "largest_force_eV_per_A": 0.043}, "notes_on_the_results": {"warnings": ["HfO₂'s bare levels, and so the dipole, are those of its partly filled plane, and may be far from a real surface's. So may the line-up, where the crystals hardly bond.", "The slab of Sb₂TeSe₂ carries a field, by which its levels are put 0.63 eV lower at the interface than in its middle. The values are less sure for that.", "In the slab of Sb₂TeSe₂, the elements' potentials have shifted from the bulk's by amounts that differ by 0.26 eV, and their mean places its edges.", "Alone, the slab of Sb₂TeSe₂ has states deep in its gap, as a face that isn't fully reconstructed does. Its bare levels, the dipole and the work may therefore be far from a real surface's, and so may the line-up where the crystals hardly bond.", "Spin–orbit coupling may close or invert Sb₂TeSe₂'s gap, so its edges may be out by a few tenths of an eV.", "The comparison with measurements had no search of the whole zone, and took every spin–orbit shift from r²SCAN, so it doesn't test how the edges of Sb₂TeSe₂ are found here."]}, "run_times": ["structure search with the learned potential PET-MAD and D3 (201 atoms): 660 s on 16 vCPUs (AMD EPYC).", "r²SCAN+rVV10 potentials and edges of a bulk crystal in our DFT code, 2 runs (5 to 12 atoms): 6 to 10 s each on 16 vCPUs (AMD EPYC, Intel Xeon).", "HSE06 band edges of a bulk crystal in our DFT code, 2 runs (5 to 12 atoms): 11 to 21 s each on 16 vCPUs (AMD EPYC, Intel Xeon).", "r²SCAN+rVV10 relaxation of a slab in our DFT code, 3 runs (75 to 201 atoms): 110 to 1,896 s each on 16 vCPUs (AMD EPYC, Intel Xeon).", "r²SCAN+rVV10 single point of a slab in our DFT code, 3 runs (75 to 201 atoms): 61 to 410 s each on 16 vCPUs (AMD EPYC).", "HSE06 band edges of HfO₂, at listed points and over the zone, in our DFT code (12 atoms): 15 s on 16 vCPUs (AMD EPYC).", "HSE06 band edges of Sb₂TeSe₂, at listed points and over the zone, in our DFT code (5 atoms): 22 s on 16 vCPUs (Intel Xeon).", "HSE06 band edges of Sb₂TeSe₂ over the zone, without and with spin–orbit coupling, each started from r²SCAN, in our DFT code (5 atoms): 251 s on 16 vCPUs (Intel Xeon)."]}